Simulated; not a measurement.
{"property": "wetting of a surface by a metal: the energies of its first pseudomorphic layers", "metal": "Pd", "substrate": "Ir(111)", "series": ["Whole layers on Ir(111), by the metal", "Whole layers of Pd, by the substrate"], "slab": "The slab was cut from the bulk crystal, and its lowest 2 atoms are held. Its cell has 8 atoms.", "method": "Plane-wave PAW DFT, with a dipole correction, a 18×18 k-mesh and 0.15 eV of Gaussian smearing, from which the energies are extrapolated to none. r²SCAN+rVV10 (cutoff 570 eV) chose the structures. PBEsol (420 eV), rev-vdW-DF2 (420 eV) and RPBE (420 eV) relaxed those again wherever they give a value, with no wider search. Each of these has its own lattice constant. In the DFT code each final energy had a search for lower electronic states with collinear spins, which doesn't try every magnetic order. There is no spin–orbit, zero-point or thermal term, and no vibrations were calculated. The free atom is in each method's lowest state, which needn't be the real atom's.", "search": "Each layer has one atom in the face's smallest cell. It was relaxed from each deep hollow of the best stack so far. Each method then relaxed the best again from a shifted start with no symmetry, while the other places may be saddles. The buried layer began as the first, with its atom and the substrate's top one swapped. The face's smallest cell allows nothing with a longer period, such as a slightly denser or looser layer, a dislocation, a ripple, or an alloy or antiferromagnetic order within a layer, any of which could lie lower. The clean face is unreconstructed too, which favours wetting where the real one reconstructs.", "definitions": "A layer's energy is the best stack's with it less the best without it, for each atom, over the unstrained bulk metal. If the first is negative, a whole layer is lower than large islands on this bare surface, so the metal wets it in equilibrium. If it's positive, this pseudomorphic layer alone doesn't wet.", "known_errors": "This method missed our own mark against measurements. In r²SCAN+rVV10 the first layer's sign gave the observed growth in 29 of 35 pairs, and wrongly said 'wets' in 1 and 'does not wet' in 5, while guessing that metals alone are wetted gets 29. Most of the latter misses are cobalt's. Real growth needn't be in equilibrium, and no nitride or carbide was among those pairs. On twelve of their own faces, metals' layers, which should be zero, were within 0.04 eV of it (about 1% of their cohesive energies). The smallest cell can hold a layer that isn't stable. Growing a stack layer by layer can miss a lower one. ", "doubts": ["Bulk Pd is magnetic in r²SCAN+rVV10 and RPBE, which the real metal isn't."], "layers'_energies_over_the_bulk_metal_eV": {"layer 1": {"r²SCAN+rVV10": -0.32, "PBEsol": -0.34, "rev-vdW-DF2": -0.33, "RPBE": -0.31}, "layer 2": {"r²SCAN+rVV10": -0.06, "PBEsol": -0.06, "rev-vdW-DF2": -0.06, "RPBE": -0.04}, "layer 3": {"r²SCAN+rVV10": 0.05, "PBEsol": 0.04, "rev-vdW-DF2": 0.04, "RPBE": 0.05}}, "agreement_on_the_sign": {"layer 1": "all 4 methods agree", "layer 2": "too close to tell, as a value is within 0.04 eV of zero", "layer 3": "too close to tell, as a value is within 0.04 eV of zero"}, "first_layer's_change_of_the_surface_energy_J_per_m2": {"r²SCAN+rVV10": -0.81, "PBEsol": -0.85, "rev-vdW-DF2": -0.82, "RPBE": -0.77}, "first_layer's_binding_against_free_atoms_eV": {"r²SCAN+rVV10": 4.76, "PBEsol": 4.78, "rev-vdW-DF2": 4.35, "RPBE": 3.41}, "first_layer_buried_under_the_substrate's_top_layer_over_lying_on_it_eV": {"r²SCAN+rVV10": 0.58, "PBEsol": 0.57, "rev-vdW-DF2": 0.56, "RPBE": 0.58}, "free_atom's_unpaired_electrons": {"r²SCAN+rVV10": 0.0, "PBEsol": 0.0, "rev-vdW-DF2": 0.0, "RPBE": 0.0}, "bulk_metal_cohesive_energy_eV": {"r²SCAN+rVV10": 4.44, "PBEsol": 4.44, "rev-vdW-DF2": 4.02, "RPBE": 3.09}, "in_r²SCAN+rVV10": {"surface_cell_ang": [[2.711, 0.0], [1.356, 2.348]], "bulk_metal": "fcc, with a = 3.890 Å", "principal_strains_of_the_layers_percent": {"against its own fcc (111)": [-1.5, -1.5]}, "clean_slab": {"work_function_eV": 5.63}, "with 1 layer": {"neighbours_beneath_from_the_first_layer_up": ["3 Ir at 2.75 Å, and straight above Ir at a depth of 6.64 Å"], "top_layer's_other_places_over_this_one_eV": {"3 Ir at 2.76 Å, and straight above Ir at a depth of 4.44 Å": 0.06}, "bader_charges_from_the_first_layer_up_e": [-0.04], "Hirshfeld_moments_from_the_first_layer_up_muB": [0.0], "top_layer's_d_band_centre_within_-10_to_8_eV_of_the_Fermi_level_eV": -2.28, "work_function_eV": 5.06, "atoms_ang": ["Ir 1.356 0.783 2.000", "Ir 2.711 1.565 4.214", "Ir 0.000 0.000 6.407", "Ir 1.356 0.783 8.630", "Ir 2.712 1.566 10.843", "Ir 0.001 0.000 13.062", "Ir 1.356 0.783 15.280", "Ir 2.712 1.566 17.438", "Pd 4.067 2.348 19.701"]}, "with 2 layers": {"neighbours_beneath_from_the_first_layer_up": ["3 Ir at 2.73 Å, and straight above Ir at a depth of 6.63 Å", "3 Pd at 2.77 Å, and straight above Ir at a depth of 6.70 Å"], "top_layer's_other_places_over_this_one_eV": {"3 Pd at 2.79 Å, and straight above Ir at a depth of 4.55 Å": 0.05}, "bader_charges_from_the_first_layer_up_e": [0.04, -0.05], "Hirshfeld_moments_from_the_first_layer_up_muB": [0.0, 0.0], "top_layer's_d_band_centre_within_-10_to_8_eV_of_the_Fermi_level_eV": -1.93, "work_function_eV": 5.32, "atoms_ang": ["Ir 1.356 0.783 2.000", "Ir 2.711 1.565 4.214", "Ir 0.000 0.000 6.407", "Ir 1.356 0.783 8.630", "Ir 2.712 1.565 10.843", "Ir 0.000 0.000 13.062", "Ir 1.356 0.782 15.277", "Ir 2.712 1.565 17.450", "Pd 4.067 2.348 19.689", "Pd 5.422 3.130 21.977"]}, "with 3 layers": {"neighbours_beneath_from_the_first_layer_up": ["3 Ir at 2.74 Å, and straight above Ir at a depth of 6.64 Å", "2 Pd at 2.76 Å and 1 Pd at 2.77 Å, and straight above Ir at a depth of 6.70 Å", "3 Pd at 2.78 Å, and straight above Ir at a depth of 6.82 Å"], "top_layer's_other_places_over_this_one_eV": {"3 Pd at 2.79 Å, and straight above Pd at a depth of 4.59 Å": 0.02}, "bader_charges_from_the_first_layer_up_e": [0.01, 0.01, -0.03], "Hirshfeld_moments_from_the_first_layer_up_muB": [0.1, 0.25, 0.17], "top_layer's_d_band_centre_within_-10_to_8_eV_of_the_Fermi_level_eV": -1.88, "work_function_eV": 5.35, "atoms_ang": ["Ir 1.356 0.783 2.000", "Ir 2.711 1.565 4.214", "Ir -0.002 0.001 6.407", "Ir 1.352 0.785 8.630", "Ir 2.707 1.569 10.842", "Ir -0.006 0.005 13.061", "Ir 1.348 0.789 15.276", "Ir 2.703 1.572 17.449", "Pd 4.053 2.357 19.698", "Pd 5.402 3.141 21.976", "Pd 6.751 3.924 24.273"]}, "with the buried layer": {"top_atoms_ang": ["Ir 0.000 0.001 13.062", "Ir 1.356 0.784 15.242", "Pd 2.711 1.567 17.498", "Ir 4.067 2.349 19.729"]}}, "run_times": ["r²SCAN+rVV10 relaxation of a bulk metal in the DFT code, 2 runs (1 atoms): 12 s each on 8 vCPUs (AMD EPYC).", "r²SCAN+rVV10 relaxation of a clean slab (8 atoms): 131 s on 16 vCPUs (AMD EPYC).", "r²SCAN+rVV10 relaxation of whole layers, with the search for lower states, in the DFT code, 8 runs (9 to 11 atoms): 250 to 828 s each on 8 vCPUs (AMD EPYC).", "r²SCAN+rVV10 relaxation of whole layers from a shifted start, with no symmetry, in the DFT code, 4 runs (9 to 11 atoms): 71 to 220 s each on 8 vCPUs (AMD EPYC).", "PBEsol relaxation of a bulk metal in the DFT code, 2 runs (1 atoms): 7 to 8 s each on 8 vCPUs (AMD EPYC).", "PBEsol relaxation of a clean slab (8 atoms): 6 s on 16 vCPUs (AMD EPYC).", "PBEsol relaxation of whole layers, with the search for lower states, in the DFT code, 4 runs (9 to 11 atoms): 124 to 231 s each on 8 vCPUs (AMD EPYC).", "PBEsol relaxation of whole layers from a shifted start, with no symmetry, in the DFT code, 4 runs (9 to 11 atoms): 41 to 59 s each on 8 vCPUs (AMD EPYC).", "rev-vdW-DF2 relaxation of a bulk metal in the DFT code, 2 runs (1 atoms): 7 to 9 s each on 8 vCPUs (AMD EPYC).", "rev-vdW-DF2 relaxation of a clean slab (8 atoms): 7 s on 16 vCPUs (AMD EPYC).", "rev-vdW-DF2 relaxation of whole layers, with the search for lower states, in the DFT code, 4 runs (9 to 11 atoms): 114 to 161 s each on 8 vCPUs (AMD EPYC).", "rev-vdW-DF2 relaxation of whole layers from a shifted start, with no symmetry, in the DFT code, 4 runs (9 to 11 atoms): 36 to 58 s each on 8 vCPUs (AMD EPYC).", "RPBE relaxation of a bulk metal in the DFT code, 2 runs (1 atoms): 9 to 12 s each on 8 vCPUs (AMD EPYC).", "RPBE relaxation of a clean slab (8 atoms): 6 s on 16 vCPUs (AMD EPYC).", "RPBE relaxation of whole layers, with the search for lower states, in the DFT code, 4 runs (9 to 11 atoms): 106 to 374 s each on 8 vCPUs (AMD EPYC).", "RPBE relaxation of whole layers from a shifted start, with no symmetry, in the DFT code, 4 runs (9 to 11 atoms): 37 to 118 s each on 8 vCPUs (AMD EPYC).", "r²SCAN+rVV10 single point of a clean slab, with the search for lower states, in the DFT code (8 atoms): 125 s on 16 vCPUs (AMD EPYC).", "r²SCAN+rVV10 states of a free atom in the DFT code (1 atoms): 141 s on 8 vCPUs (AMD EPYC).", "PBEsol single point of a clean slab, with the search for lower states, in the DFT code (8 atoms): 41 s on 16 vCPUs (AMD EPYC).", "PBEsol states of a free atom in the DFT code (1 atoms): 14 s on 8 vCPUs (AMD EPYC).", "rev-vdW-DF2 single point of a clean slab, with the search for lower states, in the DFT code (8 atoms): 41 s on 16 vCPUs (AMD EPYC).", "rev-vdW-DF2 states of a free atom in the DFT code (1 atoms): 28 s on 8 vCPUs (AMD EPYC).", "RPBE single point of a clean slab, with the search for lower states, in the DFT code (8 atoms): 38 s on 16 vCPUs (AMD EPYC).", "RPBE states of a free atom in the DFT code (1 atoms): 18 s on 8 vCPUs (AMD EPYC)."]}